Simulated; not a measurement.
{"material": "Pnma Ca₂SiO₄(100) on R-3c AlF₃(11-20)", "family": "junctions of semiconductors and insulators", "design": {"substrate": "AlF3", "film": "Ca2SiO4", "fit": 1}, "method": "One abrupt interface between two stoichiometric slabs in vacuum, at 0 K, with the film strained to the substrate. Indices are on the axes of each space group's standard setting. Each crystal was relaxed beforehand in r²SCAN+rVV10 in VASP. The learned potential PET-MAD ranked its faces and endings, and with D3 chose the arrangement, and but for magnetic metals and some other magnets set the film's thinning and inner displacements and each slab's far face, which DFT holds as they are. r²SCAN+rVV10 in our DFT code (PAW, 480 eV, dipole correction) relaxed up to 6 Å on each side of the interface, and the same atoms of each slab alone, for up to three pairs of endings. The values are those of the pair with the highest work of separation less the cost of its two cuts, which is the potential's less what the bare slabs gain in DFT. Band edges are those of the unstrained bulk crystals in HSE06, plus any spin–orbit shift from r²SCAN in VASP, lined up by the atoms' potentials in each slab's middle, and followed to the interface along any field there.", "check_against_measurements": {"summary": "The valence offsets were compared with published measurements on 103 pairs, whatever face was measured, and the conduction offsets on 40, many of them derived from measured gaps. They were 0.91 and 0.93 eV off (root mean square). Half of the valence offsets were within 0.38 eV, but 19 missed by over 1 eV, and the worst by 3.9 eV. Sorted afterwards, those with a face that is said to be made neutral by a partly filled plane, or with a warning of a field, did no better than predicting no change, and those with a gap of over 6 eV were about 1.2 eV off. The work and the dipole are unchecked. About a fifth of the library was added after this comparison: most of its magnets, ordered alloys and semimetals, every crystal of over 24 atoms, and those with Pr, Nd or a noble gas.", "properties": {"valence offset": {"bar": "missed, with a mean error in a change of 0.92 eV, against a bar of 0.35 and 1.76 for predicting no change", "least_change_taken_as_resolved": "0.95 eV"}, "conduction offset": {"bar": "missed, with a mean error in a change of 0.70 eV, against a bar of 0.35 and 1.42 for predicting no change", "least_change_taken_as_resolved": "0.95 eV"}}}, "known_limit": "Our DFT code often warns that a k-mesh, which is shifted off Γ, lacks the crystal's symmetry. For 107 bulk crystals with that warning, the HSE06 gaps were within 0.1 eV of VASP's. Its effect on the slabs is untested.", "warnings": ["Only those faces of Ca₂SiO₄ that have small cells were tried, so it may have one of lower energy.", "Nothing tests how far the two crystals would react in time, or whether this interface could be grown. Other faces, endings or oxygen contents can give very different values."], "caution": "Some of these results are doubtful; see the notes after them.", "substrate": {"formula": "AlF3", "space_group": "R-3c", "lattice_lengths_A": [4.795, 4.795, 12.48], "face": "(11-20)", "cells_in_the_ending": 1, "outer_planes_before_relaxing": "F₂, F at 0.5 Å, Al₂ at 1.0 Å, F at 1.4 Å", "on_the_relaxed_bare_face": "each element's outermost atom lies at a depth of 0.0 Å for F and 1.4 Å for Al", "hse06_gap_eV": 10.75, "r2scan_rvv10_gap_without_spin_orbit_coupling_eV": 9.22, "spin_orbit_coupling_included": false, "bare_ionisation_energy_eV": 13.96, "bare_electron_affinity_eV": 3.22}, "film": {"formula": "Ca2SiO4", "space_group": "Pnma", "lattice_lengths_A": [11.174, 6.745, 5.072], "face": "(100)", "cells_in_the_ending": 1, "outer_planes_before_relaxing": "Ca, O₂ at 0.6 Å, SiO at 1.4 Å, O at 2.0 Å", "on_the_relaxed_bare_face": "each element's outermost atom lies at a depth of 0.0 Å for Ca, 0.2 Å for O and 1.0 Å for Si", "note": "The lattice lengths are the unstrained crystal's, and the bare levels the strained film's.", "hse06_gap_eV": 5.93, "r2scan_rvv10_gap_without_spin_orbit_coupling_eV": 4.7, "spin_orbit_coupling_included": false, "bare_ionisation_energy_eV": 5.77, "bare_electron_affinity_eV": -0.16}, "fit": "1 cell of Ca₂SiO₄(100) on 1 of AlF₃(11-20), with [001] along [1-10-1], in 34.5 Å² and 120 atoms; the film is strained by +4.1% and −3.0% in the plane and −0.4% along its normal", "values": {"valence_offset_eV": 3.95, "conduction_offset_eV": -0.86, "work_of_separation_J_per_m2": 2.04, "shortest_distance_across_A": 1.83, "interface_dipole_eV": -4.24, "alignment": "straddling (type I), with the lower conduction edge in Ca₂SiO₄ and the higher valence edge in Ca₂SiO₄"}, "standard_errors": {}, "definitions": {"valence_offset_eV": "The film's valence edge less the substrate's.", "conduction_offset_eV": "The film's conduction edge less the substrate's.", "work_of_separation_J_per_m2": "The energy to part the interface into two relaxed slabs, with the film still strained.", "shortest_distance_across_A": "The shortest distance between an atom of the substrate and one of the film.", "interface_dipole_eV": "How far joining raises the film's levels against the substrate's, from where a common vacuum level puts them."}, "search": ["the learned potential PET-MAD, with D3's dispersion, relaxed 32 placings, and has a work of separation of 2.05 J/m² for this one", "AlF₃ ends, before relaxing and in one cell of its face, in F₂, F at 0.5 Å, Al₂ at 1.0 Å, F at 1.4 Å", "Ca₂SiO₄ ends, before relaxing and in one cell of its face, in Ca, O₂ at 0.6 Å, SiO at 1.4 Å, O at 2.0 Å"], "other_endings": [], "bonding": "shortest distance across 1.83 Å (O–Al, the film's atom first); contacts within 1.17 times their covalent radii and 0.7 Å of both atoms' shortest: O–Al 5.8 per nm² at 1.83 Å, Ca–F 14.5 per nm² at 2.08–2.59 Å", "structure": {"cell_A": [[4.997, 0.0, 0.0], [0.395, 6.914, 0.0], [0.0, 0.0, 53.76]], "symbols": "F F F Al Al F F F F F F Al Al F F F F F F Al Al F F F F F F Al Al F F F F F F Al Al F F F F F F Al Al F F F F F F Al Al F F F F F F Al Al F F F Ca O O Si O O Ca Ca O O Si O O Ca Ca O O Si O O Ca Ca O O Si O O Ca Ca O O Si O O Ca Ca O O Si O O Ca Ca O O Si O O Ca Ca O O Si O O Ca", "substrate_atoms": 64, "positions_from_the_learned_potential_A": [[3.23, 2.94, 6.58], [1.61, 0.5, 6.76], [2.83, 5.19, 7.62], [2.45, 0.02, 8.1], [2.73, 3.44, 8.06], [2.65, 1.73, 8.7], [1.18, 3.76, 8.88], [4.42, 6.61, 8.88], [1.86, 6.53, 9.5], [3.77, 3.81, 9.44], [0.11, 1.72, 9.94], [0.22, 3.45, 10.4], [4.97, 0.0, 10.41], [5.29, 5.18, 10.88], [3.48, 0.34, 11.35], [1.71, 3.12, 11.35], [4.19, 3.11, 11.85], [0.99, 0.34, 11.87], [2.8, 5.19, 12.33], [2.5, 0.0, 12.81], [2.7, 3.46, 12.81], [2.6, 1.73, 13.3], [1.21, 3.81, 13.77], [4.38, 6.56, 13.77], [1.88, 6.56, 14.26], [3.71, 3.81, 14.26], [5.1, 1.73, 14.73], [5.19, 3.46, 15.21], [5.0, 0.0, 15.21], [5.29, 5.19, 15.7], [3.52, 0.35, 16.17], [1.68, 3.11, 16.17], [4.18, 3.11, 16.65], [1.02, 0.35, 16.65], [2.8, 5.19, 17.13], [2.5, 0.0, 17.61], [2.7, 3.46, 17.61], [2.6, 1.73, 18.09], [1.21, 3.81, 18.57], [4.38, 6.56, 18.57], [1.88, 6.56, 19.05], [3.71, 3.81, 19.05], [5.1, 1.73, 19.52], [5.19, 3.46, 20.01], [5.0, 0.0, 20.01], [5.23, 5.19, 20.49], [3.52, 0.38, 20.96], [1.7, 3.27, 20.99], [4.18, 3.08, 21.47], [1.05, 0.21, 21.45], [3.06, 5.21, 22.18], [2.56, 0.06, 22.44], [2.71, 3.48, 22.45], [2.33, 1.78, 22.81], [1.27, 3.92, 23.48], [4.1, 0.24, 23.38], [1.96, 6.59, 23.92], [3.73, 3.38, 23.95], [0.6, 1.86, 24.74], [0.21, 3.71, 24.97], [0.11, 0.04, 24.92], [4.71, 5.36, 24.9], [3.76, 0.54, 25.9], [4.27, 3.1, 26.35], [4.16, 5.19, 47.18], [3.35, 3.17, 46.87], [3.3, 0.4, 46.9], [3.87, 1.76, 46.19], [0.47, 1.81, 45.95], [0.57, 5.27, 45.57], [1.65, 0.12, 45.13], [1.83, 3.44, 45.1], [3.17, 1.73, 44.68], [3.25, 5.25, 44.21], [4.86, 5.27, 44.05], [0.43, 3.94, 43.29], [0.54, 6.56, 43.31], [4.37, 1.81, 42.76], [2.09, 5.27, 42.06], [2.87, 3.11, 41.45], [2.77, 0.48, 41.45], [2.18, 1.81, 40.7], [0.55, 1.8, 40.65], [0.99, 5.22, 40.06], [4.21, 0.07, 39.62], [4.41, 3.52, 39.62], [2.83, 1.83, 39.18], [3.27, 5.25, 38.6], [1.65, 5.24, 38.54], [0.95, 3.94, 37.79], [1.05, 6.57, 37.8], [1.74, 1.78, 37.19], [4.43, 5.24, 36.49], [3.35, 3.11, 35.88], [3.25, 0.49, 35.88], [3.95, 1.78, 35.14], [0.57, 1.8, 35.08], [0.53, 5.29, 34.5], [1.71, 0.07, 34.06], [1.91, 3.53, 34.06], [3.29, 1.76, 33.62], [3.25, 5.26, 33.03], [4.87, 5.27, 32.98], [0.47, 3.94, 32.23], [0.57, 6.56, 32.23], [4.39, 1.81, 31.62], [2.07, 5.32, 30.87], [2.84, 3.14, 30.45], [2.77, 0.48, 30.4], [2.17, 1.83, 29.72], [0.55, 1.82, 29.6], [1.02, 5.22, 28.65], [4.28, 0.15, 28.35], [4.39, 3.6, 28.62], [2.83, 1.9, 28.23], [3.4, 5.36, 27.71], [1.88, 5.34, 27.24], [1.53, 4.12, 26.18], [1.43, 6.75, 26.49], [2.3, 2.0, 26.19]], "relaxed_positions_A": [[3.23, 2.94, 6.58], [1.61, 0.5, 6.76], [2.83, 5.19, 7.62], [2.45, 0.02, 8.1], [2.73, 3.44, 8.06], [2.65, 1.73, 8.7], [1.18, 3.76, 8.88], [4.42, 6.61, 8.88], [1.86, 6.53, 9.5], [3.77, 3.81, 9.44], [0.11, 1.72, 9.94], [0.22, 3.45, 10.4], [4.97, 0.0, 10.41], [5.29, 5.18, 10.88], [3.48, 0.34, 11.35], [1.71, 3.12, 11.35], [4.19, 3.11, 11.85], [0.99, 0.34, 11.87], [2.8, 5.19, 12.33], [2.5, 0.0, 12.81], [2.7, 3.46, 12.81], [2.6, 1.73, 13.3], [1.21, 3.81, 13.77], [4.38, 6.56, 13.77], [1.88, 6.56, 14.26], [3.71, 3.81, 14.26], [5.1, 1.73, 14.73], [5.19, 3.46, 15.21], [5.0, 0.0, 15.21], [5.29, 5.19, 15.7], [3.52, 0.35, 16.17], [1.68, 3.11, 16.17], [4.18, 3.11, 16.65], [1.02, 0.35, 16.65], [2.8, 5.19, 17.13], [2.5, 0.0, 17.61], [2.7, 3.46, 17.61], [2.6, 1.73, 18.09], [1.21, 3.81, 18.57], [4.38, 6.56, 18.57], [1.88, 6.56, 19.05], [3.71, 3.81, 19.05], [5.1, 1.73, 19.52], [5.19, 3.46, 20.01], [5.0, 0.0, 20.01], [5.24, 5.19, 20.47], [3.51, 0.37, 20.95], [1.69, 3.27, 20.98], [4.17, 3.08, 21.46], [1.05, 0.21, 21.44], [3.05, 5.21, 22.17], [2.56, 0.06, 22.44], [2.71, 3.48, 22.46], [2.34, 1.78, 22.79], [1.26, 3.92, 23.48], [4.1, 0.23, 23.36], [1.95, 6.59, 23.91], [3.73, 3.38, 23.93], [0.6, 1.86, 24.74], [0.21, 3.7, 24.97], [0.1, 0.04, 24.92], [4.71, 5.36, 24.88], [3.74, 0.55, 25.87], [4.26, 3.1, 26.34], [4.16, 5.19, 47.19], [3.35, 3.17, 46.88], [3.3, 0.39, 46.91], [3.87, 1.76, 46.21], [0.47, 1.81, 45.96], [0.57, 5.27, 45.58], [1.65, 0.12, 45.15], [1.83, 3.44, 45.12], [3.17, 1.73, 44.69], [3.25, 5.25, 44.23], [4.86, 5.27, 44.06], [0.43, 3.94, 43.3], [0.54, 6.56, 43.33], [4.37, 1.81, 42.78], [2.09, 5.26, 42.07], [2.87, 3.11, 41.46], [2.77, 0.48, 41.46], [2.18, 1.81, 40.71], [0.55, 1.8, 40.66], [0.99, 5.22, 40.07], [4.21, 0.07, 39.64], [4.41, 3.52, 39.63], [2.83, 1.83, 39.19], [3.27, 5.25, 38.61], [1.64, 5.23, 38.55], [0.95, 3.94, 37.81], [1.05, 6.57, 37.81], [1.74, 1.78, 37.2], [4.43, 5.24, 36.5], [3.35, 3.11, 35.9], [3.25, 0.49, 35.9], [3.95, 1.78, 35.15], [0.57, 1.79, 35.09], [0.53, 5.29, 34.51], [1.71, 0.07, 34.07], [1.91, 3.53, 34.07], [3.29, 1.76, 33.63], [3.25, 5.25, 33.04], [4.87, 5.27, 32.99], [0.47, 3.93, 32.24], [0.57, 6.56, 32.24], [4.39, 1.81, 31.63], [2.07, 5.31, 30.9], [2.84, 3.14, 30.45], [2.77, 0.47, 30.4], [2.17, 1.83, 29.72], [0.55, 1.82, 29.59], [1.02, 5.21, 28.64], [4.28, 0.14, 28.36], [4.38, 3.6, 28.63], [2.84, 1.9, 28.24], [3.4, 5.37, 27.7], [1.87, 5.34, 27.24], [1.52, 4.12, 26.18], [1.41, 6.76, 26.49], [2.28, 1.99, 26.22]], "largest_force_eV_per_A": 0.05}, "notes_on_the_results": {"warnings": ["The joined cell has rearranged, moving an atom of F in AlF₃ by 2.5 Å, and another search could end elsewhere."]}, "run_times": ["structure search with the learned potential PET-MAD and D3 (120 atoms): 416 s on 16 vCPUs (AMD EPYC).", "r²SCAN+rVV10 potentials and edges of a bulk crystal in our DFT code, 2 runs (8 to 28 atoms): 9 to 15 s each on 16 vCPUs (AMD EPYC).", "HSE06 band edges of a bulk crystal in our DFT code (8 atoms): 10 s on 16 vCPUs (Intel Xeon).", "HSE06 band edges of a bulk crystal in our DFT code (28 atoms): 21 s on 60 vCPUs (AMD EPYC).", "r²SCAN+rVV10 relaxation of a slab in our DFT code, 3 runs (56 to 120 atoms): 43 to 248 s each on 16 vCPUs (AMD EPYC).", "r²SCAN+rVV10 single point of a slab in our DFT code, 3 runs (56 to 120 atoms): 30 to 106 s each on 16 vCPUs (AMD EPYC, Intel Xeon)."]}